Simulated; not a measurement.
{"series": "The 180° wall on (100), with the tetragonal pattern reversed and the polar layers in register, moving so that the threefold oxygens pass through the cations' plane, into the next tetrahedron along c, in ZrO₂, on its own relaxed lattice, with a defect at (0.25, 0.75, 0.25) of the non-polar parent's cell, in a supercell of 192 sites", "what_changes": "the defect", "about": "These values are gathered from the members' own records, and the series may have further members that aren't given here. A pair of members is compared in the methods that have both. The methods disagree on it if two put it in opposite orders, each by more than any stated margin, and it's otherwise too close to tell if one is within that margin. Signs are counted likewise. A percentage is null where the mean size is within the margin. Agreement between methods doesn't show that they're right.", "quantities": [{"quantity": "the defect's binding energy to the wall, in eV", "methods_and_checks": ["Plane-wave PAW DFT at 0 K in the DFT code. The structures are r²SCAN+rVV10's, and the other methods are single points on those, scaled to their own lattices. No measured binding energy was found. In cells of 1.5 to 2.25 times the area, those of 54 cases in wurtzites changed on average by 7% of their mean size (one more took another form), three in PbTiO₃ by 27% and nine in HfO₂ by 23%."], "members": [{"member": "N in place of O, with a charge of −1", "note": "From 1 of its places all or part of the flat wall leant or moved, as it relaxed or in the search for lower forms.", "r²SCAN+rVV10": 0.042, "r²SCAN": 0.03, "PBEsol": 0.044, "LDA": 0.061, "HSE06": 0.031}, {"member": "a proton bound to O, with a charge of +1", "r²SCAN+rVV10": 0.315, "r²SCAN": 0.326, "PBEsol": 0.307, "LDA": 0.318, "HSE06": 0.35}, {"member": "a vacancy of O, neutral", "note": "From 1 of its places all or part of the flat wall leant or moved, as it relaxed or in the search for lower forms.", "r²SCAN+rVV10": 0.328, "r²SCAN": 0.35, "PBEsol": 0.341, "LDA": 0.342, "HSE06": 0.363}, {"member": "a vacancy of O, with a charge of +2", "note": "In 1 of the 11 states, which are marked below, an atom has entered the vacancy's cage of counter-ions or gone over halfway to its site, or lies over 1.8 Å off the clean wall's path. Their energies include that hop, so no binding, barrier or difference between the domains is given that would rest on them. At 3 of its places the flat wall was no minimum, and all or part of it moved with no barrier. At its lowest place the wall is partway through a step. Holding it there costs more for a larger area, so the binding depends on the defects' spacing.", "r²SCAN+rVV10": 1.056, "r²SCAN": 1.11, "PBEsol": 1.001, "LDA": 0.956, "HSE06": 1.183}], "agreement": {"margin": 0.02, "all methods": {"on_each_member's_sign": {"agree": 4, "disagree": 0}, "on_each_pair's_order": {"agree": 5, "disagree": 0, "too_close_to_tell": 1}}, "r²SCAN against r²SCAN+rVV10": {"on_each_member's_sign": {"agree": 4, "disagree": 0}, "on_each_pair's_order": {"agree": 5, "disagree": 0, "too_close_to_tell": 1}, "mean_difference": 0.0188, "mean_absolute_difference_as_percent_of_the_mean_size": 5.7, "mean_absolute_difference_in_changes_between_members_as_percent_of_their_mean_size": 6.8}, "PBEsol against r²SCAN+rVV10": {"on_each_member's_sign": {"agree": 4, "disagree": 0}, "on_each_pair's_order": {"agree": 5, "disagree": 0, "too_close_to_tell": 1}, "mean_difference": -0.012, "mean_absolute_difference_as_percent_of_the_mean_size": 4.5, "mean_absolute_difference_in_changes_between_members_as_percent_of_their_mean_size": 7.0}, "LDA against r²SCAN+rVV10": {"on_each_member's_sign": {"agree": 4, "disagree": 0}, "on_each_pair's_order": {"agree": 5, "disagree": 0, "too_close_to_tell": 1}, "mean_difference": -0.016, "mean_absolute_difference_as_percent_of_the_mean_size": 7.8, "mean_absolute_difference_in_changes_between_members_as_percent_of_their_mean_size": 12.0}, "HSE06 against r²SCAN+rVV10": {"on_each_member's_sign": {"agree": 4, "disagree": 0}, "on_each_pair's_order": {"agree": 5, "disagree": 0, "too_close_to_tell": 1}, "mean_difference": 0.0465, "mean_absolute_difference_as_percent_of_the_mean_size": 11.9, "mean_absolute_difference_in_changes_between_members_as_percent_of_their_mean_size": 13.6}}}, {"quantity": "the highest climb to pass the defect, in the harder direction, less the clean wall's barrier, in eV", "methods_and_checks": ["Plane-wave PAW DFT at 0 K in the DFT code. The structures are r²SCAN+rVV10's, and the other methods are single points on those, scaled to their own lattices. These barriers are for a periodic cell, and none has been checked against a measurement. In AlN eight defects' effects on one changed by 100% of their mean size, on average, in a cell of twice the area."], "members": [{"member": "N in place of O, with a charge of −1", "note": "From 1 of its places all or part of the flat wall leant or moved, as it relaxed or in the search for lower forms. Switching carries the defect along, and a wall that leaves it behind wasn't calculated.", "r²SCAN+rVV10": 0.113, "r²SCAN": 0.121, "PBEsol": 0.1, "LDA": 0.095, "HSE06": 0.121}, {"member": "a proton bound to O, with a charge of +1", "note": "Switching carries the defect along, and a wall that leaves it behind wasn't calculated.", "r²SCAN+rVV10": 0.322, "r²SCAN": 0.33, "PBEsol": 0.316, "LDA": 0.333, "HSE06": 0.354}, {"member": "a vacancy of O, neutral", "note": "From 1 of its places all or part of the flat wall leant or moved, as it relaxed or in the search for lower forms. Switching carries the defect along, and a wall that leaves it behind wasn't calculated.", "r²SCAN+rVV10": 0.362, "r²SCAN": 0.386, "PBEsol": 0.375, "LDA": 0.376, "HSE06": 0.399}], "agreement": {"margin": 0.02, "all methods": {"on_each_member's_sign": {"agree": 3, "disagree": 0}, "on_each_pair's_order": {"agree": 3, "disagree": 0}}, "r²SCAN against r²SCAN+rVV10": {"on_each_member's_sign": {"agree": 3, "disagree": 0}, "on_each_pair's_order": {"agree": 3, "disagree": 0}, "mean_difference": 0.0133, "mean_absolute_difference_as_percent_of_the_mean_size": 5.0, "mean_absolute_difference_in_changes_between_members_as_percent_of_their_mean_size": 6.4}, "PBEsol against r²SCAN+rVV10": {"on_each_member's_sign": {"agree": 3, "disagree": 0}, "on_each_pair's_order": {"agree": 3, "disagree": 0}, "mean_difference": -0.002, "mean_absolute_difference_as_percent_of_the_mean_size": 4.0, "mean_absolute_difference_in_changes_between_members_as_percent_of_their_mean_size": 10.4}, "LDA against r²SCAN+rVV10": {"on_each_member's_sign": {"agree": 3, "disagree": 0}, "on_each_pair's_order": {"agree": 3, "disagree": 0}, "mean_difference": 0.00233, "mean_absolute_difference_as_percent_of_the_mean_size": 5.4, "mean_absolute_difference_in_changes_between_members_as_percent_of_their_mean_size": 12.9}, "HSE06 against r²SCAN+rVV10": {"on_each_member's_sign": {"agree": 3, "disagree": 0}, "on_each_pair's_order": {"agree": 3, "disagree": 0}, "mean_difference": 0.0257, "mean_absolute_difference_as_percent_of_the_mean_size": 9.7, "mean_absolute_difference_in_changes_between_members_as_percent_of_their_mean_size": 11.6}}}]}